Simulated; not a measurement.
{"formula": "Eu3AsSe2", "space_group": "Immm", "property": "Bader charges", "method": {"name": "r²SCAN+rVV10, with Bader's analysis of the density", "program": "our DFT code", "known_error": "In our tests on over 100 crystals, our DFT code's and VASP's mean charges of an element differed by 0.01 e in the median, and by about 0.3 e at most, in perchlorates, where our DFT code's match a calculation with all the electrons."}, "notes": ["A Bader charge is not an oxidation state: in a salt it's usually smaller, and in an alloy it also counts how the atoms share the space.", "Our own script averages the atoms' charges, and gives any maximum of the density on a bond between two like atoms of a non-metal or metalloid to those atoms.", "Electrons between the atoms, as in an electride, count as an atom's unless the density has a maximum there.", "The remaining notes are on the crystal's structure and ground state.", "r²SCAN can make the volume of a compound of divalent Eu 5% too small."], "caution": "The crystal's structure or ground state is in some doubt; see the notes after the results.", "structure": {"cell": {"a": 4.274, "b": 6.048, "c": 12.882}, "sites": [["Eu", "2a", 0, 0, 0], ["Eu", "4i", 0, 0, 0.3374], ["As", "2d", 0.5, 0, 0.5], ["Se", "4j", 0.5, 0, 0.1681]], "relaxed_in": "r²SCAN+rVV10", "starting_structure": "a guess, made by putting other elements into another crystal's structure, and relaxing or resizing it with learned potentials"}, "values": {"mean_charges_e": {"Eu": 1.51, "As": -1.73, "Se": -1.4}, "mean_basin_volumes_Å3": {"Eu": 20.0, "As": 36.8, "Se": 34.9}}, "ground_state": {"method": "r²SCAN+rVV10", "program": "our DFT code", "energy_above_hull_meV_per_atom": 0, "magnetic_order": "ferromagnetic"}, "notes_on_the_results": {"notes": ["The remaining notes are on the crystal's structure and ground state.", "r²SCAN puts europium's filled 4f states too high, which often closes a gap, and then makes its magnetic order unreliable. In that functional the crystal's electrons nearly fill whole bands, so the real one may well be a semiconductor.", "r²SCAN+rVV10 can choose the wrong magnetic order in a metal."]}, "run_times": {"this_property": ["Our DFT code, r²SCAN+rVV10 single point with Bader charges (6 atoms, 576 k-points, spin-polarised): 92 s on 16 vCPUs (Intel Xeon)."]}}